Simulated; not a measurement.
{"reaction": "HfCl4 + Si(NH2)3 → HfCl3 + SiCl(NH2)3", "site": "Si(NH2)3 stands for a K centre, which is a threefold Si with an unpaired electron. The surface is silicon nitride.", "what": "Abstraction. It breaks Hf–Cl, and makes Si–Cl.", "about": "In area-selective deposition, unwanted growth often starts at a few sites or flaws of the surface that should stay bare. This is one first reaction at such a site, of a precursor, a fragment of one, an inhibitor, a co-reactant or a by-product. The second reactant is a small molecule that stands for one site of a surface, and its other groups only cap the bonds that would go on into the solid. It's free in the gas, so it lacks the solid's stiffness, crowding and neighbouring sites, and a cap that bends round and binds can set a value or a trend. Each molecule is taken as a monomer, though some dimerise, as many of Al's do. The entropies and rates are those of two free molecules, so they don't give a chance of sticking to a surface. The reaction was listed by rule, so the same pair may react faster in another way, and its molecules may never have been made. A complex may be held by a cap, and needn't be the lowest. Formulas show which atoms were joined at the start, and no multiple bonds.", "method": {"program": "PySCF 2.15.1, in Gaussian basis sets with density fitting. Elements beyond Kr have scalar-relativistic core potentials, and lighter ones no relativity.", "search": "The learned potential OrbMol-v2 searched each molecule's shapes, conformers and spins. It sought the path from random guesses with the bonds half made, and by drawing the free molecules together, and followed each saddle down on both sides. Isomers of one complex are taken to interconvert freely.", "structures": "The lowest few forms of each molecule and the lowest path's saddles were relaxed in ωB97X-D3(BJ), in def2-TZVP with def2-SVP on C and H. So were that path's intermediates, and the reactants' complex and the deepest one where the potential binds them by over 34 kJ/mol, in one whole spin. That functional also gave the harmonic vibrations (by finite differences), the dipoles, the Mayer bond orders and the Hirshfeld charges, whose free atoms are spherical, spin-restricted Hartree–Fock ones.", "energies": "Single points on those structures in def2-TZVPD, with no counterpoise correction. ωB97M-V is the main method, and each molecule has the spin that is lowest in it. Open shells are unrestricted, and so is a singlet saddle, pair's complex or molecule with a partly filled d shell, where ωB97X-D3(BJ) finds that lower. Those states were tested for stability only in that functional, from which the others start. The d⁰ molecules of Cr, Ru and Os were tested too, unless a doubt says otherwise, but are taken as open shells only where all four functionals prefer that by 8 kJ/mol or more, since exact exchange favours it. Other singlet molecules are restricted and untested. r²SCAN has no exact exchange, and usually puts barriers too low. Spin–orbit coupling is left out, but for the levels of free O, OH and halogen atoms, which are from separate first-order PBE0 runs in our DFT code.", "CCSD(T)": "On restricted Hartree–Fock orbitals with a frozen core, in def2-TZVPP, plus MP2's change on going to def2-QZVPP. It isn't extrapolated to a complete basis. Transition metals' outer s and p shells, and the d shells of Ga to Br and In to I, are correlated in these valence bases with no counterpoise correction, which overbinds their saddles and complexes (by up to 26 kJ/mol, or 39%, in a few tests in MP2).", "thermal_terms": "Ideal gases at 1 bar, of rigid rotors with unscaled harmonic vibrations, each in one conformer. The entropy of modes under about 100 cm⁻¹ is damped by Grimme's formula. All the methods share these terms.", "rates": "Transition-state theory from the free reactants over each saddle, with Eckart's tunnelling. That is in series with their meeting, as hard spheres 5 Å across, and with the products' parting, by detailed balance with such a meeting (or for a single product, with its falling apart at kT/h). They're forward rates, in the limit of high pressure, with any complex in a steady state. An error of 10 kJ/mol changes one eightfold at 300 °C. The shared entropies' error can be tenfold too, and isn't in the spread."}, "known_errors": ["Against measurements on small molecules, ωB97M-V missed three of our five marks. Its reaction enthalpies are off by 7 kJ/mol on average (8%) in 27 cases with no transition metal, which passed, and by 20 (24%) in 14 with one, which missed. Its 16 rates of abstraction are off threefold on average, which passed. Its 12 other rates are off twentyfold, and their changes between like cases by 106%, which missed. The worst are its only two of transition metals: Ti(NMe2)4 with NH3 is ten million times too slow, for no known reason, and Fe(CO)4 with H2, which changes spin, 20,000 times too fast. Its 20 activation energies are off by 7 kJ/mol (42%), which missed. In that order CCSD(T), which lacks that Ti case, is off by 6%, 16%, elevenfold, eightfold and 21%. Four more cases have no calculated rate. Nearly all the rates are of silanes and germanes, and none is of Mo, W, Ru, Rh or Ir, nor of an exchange between centres, a silylation, an addition to an oxo or a transfer of O.", "In 47 random cases with a rate, most of them small, a separate search from other random starts gave one over ten times higher in 1 (2%), by 300,000 times, and over ten times lower in 2.", "DFT refines only the potential's lowest saddle for a stage, unless that fails. ", "No site's model was checked against a measurement on a surface. So a small difference between two sites may be chance."], "molecules": {"HfCl4": {"spin": "singlet", "reacting_bonds": ["Hf–Cl 2.31 Å, order 1.17"], "charges_e": ["Hf +0.66"], "dipole_D": 0.0, "symmetry_number": 12}, "Si(NH2)3": {"spin": "doublet", "dipole_D": 0.23, "symmetry_number": 3}, "HfCl3": {"spin": "doublet", "charges_e": ["Hf +0.57"], "dipole_D": 0.0, "symmetry_number": 6}, "SiCl(NH2)3": {"spin": "singlet", "reacting_bonds": ["Si–Cl 2.07 Å, order 1.10"], "charges_e": ["Si +0.44"], "dipole_D": 2.49, "symmetry_number": 1}}, "reaction_enthalpy_at_298_K_kJ_mol": {"ωB97M-V": -11.8, "PW6B95-D3(BJ)": 3.8, "PBE0-D3(BJ)": 4.5, "r²SCAN-D4": 10.4, "CCSD(T)": -0.6, "range": "22.2 kJ/mol, of values near zero", "signs": "differ"}, "of_which_zero_point_kJ_mol": 4.9, "reaction_entropy_at_298_K_J_mol_K": 1.2, "ωB97M-V_reaction_free_energy_at_1_bar_kJ_mol": {"100 °C": -12.3, "200 °C": -12.5, "300 °C": -12.7, "400 °C": -12.8}, "paths": [{"whole_spin": "doublet", "tries": 248, "path": "The lowest found. A lower one may exist.", "stages": [{"saddle_between": "the reactants' complex and the products' complex, by descents in DFT", "imaginary_mode_cm-1": "70i", "enthalpy_over_the_free_reactants_at_298_K_kJ_mol": {"ωB97M-V": -74.9, "PW6B95-D3(BJ)": -74.2, "PBE0-D3(BJ)": -75.3, "r²SCAN-D4": -67.2, "range": "8.1 kJ/mol, 11% of their mean size", "signs": "agree"}, "of_which_zero_point_kJ_mol": 10.6, "entropy_at_298_K_J_mol_K": -191.7, "parting": ["Hf–Cl 2.63 Å, order 0.43"], "forming": ["Si–Cl 2.22 Å, order 0.79"], "other_bonds_between_the_two": ["Hf–N 2.37 Å, order 0.38", "Hf–Si 2.78 Å, order 0.51"], "charge_on_the_first_reactants_atoms_e": -0.3, "spin_on_them": 0.65, "structure_Å": "Hf 0.00 0.00 0.00; Cl -0.05 1.51 1.82; Cl -1.45 0.61 -1.78; Cl -0.13 -2.53 -0.72; Cl 2.28 0.02 -0.58; N -1.90 -0.99 1.01; H -2.24 -0.45 1.79; H -2.65 -1.17 0.35; Si -0.76 -2.28 1.40; N -1.34 -3.87 1.56; H -1.67 -4.22 2.44; H -1.55 -4.46 0.77; N -0.03 -1.98 2.91; H 0.38 -1.08 3.12; H 0.39 -2.73 3.43"}], "lowest_complexes_found": [{"what": "the reactants' complex", "enthalpy_over_the_free_reactants_at_298_K_kJ_mol": {"ωB97M-V": -147.6, "PW6B95-D3(BJ)": -141.8, "PBE0-D3(BJ)": -139.2, "r²SCAN-D4": -133.9, "range": "13.7 kJ/mol, 10% of their mean size", "signs": "agree"}, "entropy_at_298_K_J_mol_K": -181.4, "parting": ["Hf–Cl 2.43 Å, order 0.91"], "forming": ["Si–Cl 3.35 Å, order 0.03"], "other_bonds_between_the_two": ["Hf–N 2.38 Å, order 0.42", "Hf–N 2.39 Å, order 0.41"], "charge_on_the_first_reactants_atoms_e": -0.41, "spin_on_them": 0.02}]}], "rates": {"°C": [100, 200, 300, 400], "log10_rate_constant_cm3_per_molecule_and_s": {"ωB97M-V": [-9.6, -9.5, -9.7, -10.4], "PW6B95-D3(BJ)": [-10.2, -10.0, -10.1, -10.5], "PBE0-D3(BJ)": [-10.3, -10.1, -10.1, -10.4], "r²SCAN-D4": [-11.0, -10.7, -10.6, -11.0], "range": [1.4, 1.2, 0.9, 0.6]}, "ωB97M-V_log10_chance_per_collision": [0.0, 0.0, -0.3, -0.9], "ωB97M-V_limited_at_300_°C_by": "the reactants' meeting, so this is only a ceiling, and the need to line up can make the real rate far lower", "ωB97M-V_tunnelling_factor_at_the_highest_saddle": [1.0, 1.0, 1.0, 1.0]}, "doubts": ["An open 5d shell has strong spin–orbit coupling, which is left out, and can move these energies by tens of kJ/mol.", "Some of these results are doubtful; see the notes after them."], "notes_on_the_results": {"doubts": ["The pair has a bound form at -148 kJ/mol in ωB97M-V, far under both the free reactants and the products. Unless only a cap holds that, the molecule may stay on the site instead, or react in another way.", "The highest saddle is also held by another of the model's groups (Hf–N 2.37 Å, order 0.38). Unless that is a neighbouring group of the site itself, a surface may not offer it, so the saddle may lie too low.", "Its highest saddle lies below the free reactants in electronic energy, where transition-state theory overstates the rate. No barrier was sought on the way into the complex before it.", "At 100 °C and 1 bar a complex's free energy in ωB97M-V is 67 kJ/mol under both the free reactants' and the products'. So once collisions have cooled it the pair can be held there, and the products may come far more slowly than this rate, which counts only free reactants."]}, "run_times": ["search over shapes, conformers and spins, with the learned potential OrbMol-v2, 4 runs (4 to 11 atoms): 12 to 35 s each on 4 vCPUs (AMD EPYC, Intel Xeon).", "ωB97X-D3(BJ) relaxations and vibrations, and single points in four functionals, in PySCF, 3 runs (5 to 11 atoms): 181 to 255 s each on 8 vCPUs (AMD EPYC, Intel Xeon).", "ωB97X-D3(BJ) relaxations and vibrations, and single points in four functionals, in PySCF (4 atoms): 172 s on 16 vCPUs (AMD EPYC).", "search for a reaction's path, with the learned potential OrbMol-v2, 2 runs (15 atoms): 503 to 551 s each on 16 vCPUs (AMD EPYC).", "ωB97X-D3(BJ) saddle search and vibrations, and single points in four functionals, in PySCF (15 atoms): 4,987 s on 16 vCPUs (AMD EPYC).", "ωB97X-D3(BJ) relaxation of a complex, its vibrations, and single points in four functionals, in PySCF (15 atoms): 2,990 s on 16 vCPUs (AMD EPYC).", "CCSD(T) in a triple-zeta basis, and MP2 in that and a quadruple-zeta one, in PySCF, 4 runs (4 to 11 atoms): 256 to 573 s each on 8 vCPUs (AMD EPYC)."]}